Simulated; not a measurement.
{"formula": "RaLuSi4N7", "space_group": "P6_3mc", "property": "effective masses", "method": {"name": "r²SCAN without spin–orbit coupling or phonons, as the bare bands' conductivity masses, averaged over each edge's carriers at 300 K", "program": "The DFT code and BoltzTraP2 26.3.1", "known_error": "In our tests against HSE06 with spin–orbit coupling, r²SCAN's mean masses were 8% off for the electrons of 12 semiconductors and 13% off for the holes of nine, which were mostly too light."}, "notes": ["A carrier's mass is the harmonic mean over directions.", "The distance to the next band is the least at one k-point, among the states within 0.1 eV of the edge.", "The remaining notes are on the crystal's structure and ground state.", "Nearly all the compounds of Ra from which the hull is built are copies of like elements' compounds, so a missing competing phase is likelier than usual.", "The gap in r²SCAN is typically 20 to 30% too narrow, by our tests."], "values": {"electron_mass_mₑ": 0.46, "electron_masses_by_direction_mₑ": {"in the ab plane": 0.39, "along c": 0.68}, "electron_density_of_states_mass_mₑ": 0.46, "effective_density_of_conduction_states_at_300_K_per_cm3": 7.7e+18, "conduction_bottom_at": "Γ", "distance_to_the_next_conduction_band_eV": 0.19, "hole_mass_mₑ": 2.3, "hole_masses_by_direction_mₑ": {"in the ab plane": 9.5, "along c": 0.9}, "hole_density_of_states_mass_mₑ": 6.3, "effective_density_of_valence_states_at_300_K_per_cm3": 3.9e+20, "valence_top_at": "M", "distance_to_the_next_valence_band_eV": 0.28}, "structure": {"cell": {"a": 6.047, "c": 9.846}, "sites": [["Ra", "2b", "1/3", "2/3", 0], ["Lu", "2b", "1/3", "2/3", 0.3743], ["Si", "2a", 0, 0, 0.4522], ["Si", "6c", 0.1744, 0.8256, 0.6844], ["N", "2a", 0, 0, 0.2606], ["N", "6c", 0.1537, 0.8463, 0.5112], ["N", "6c", 0.4885, 0.5115, 0.7382]], "relaxed_in": "r²SCAN", "starting_structure": "a guess, made by putting other elements into another crystal's structure, with its cell estimated from like compounds, by learned potentials and a fit to DFT's volumes"}, "ground_state": {"method": "r²SCAN", "program": "dft", "energy_above_hull_meV_per_atom": 0, "magnetic_order": "none"}, "run_times": {"this_property": ["r²SCAN single point with band energies, 5 runs (26 atoms, 48 k-points): from 9 s (bands at 24 k-points) to 3.2 min (bands at 320 k-points) on 16 vCPUs, summing to 7.9 min.", "BoltzTraP2, band interpolation and Boltzmann transport (26 atoms, 10 bands, 328 irreducible k-points): 7 s on 4 vCPUs (AMD EPYC).", "Together these used 2.1 vCPU-hours."]}}